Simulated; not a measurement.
{"title": "Ordered monolayers of R–NH₂ (R = butyl) on bare monoclinic HfO₂(001)", "method": "Plane-wave PAW DFT in VASP 6.6.1, at 0 K with no vibrations. rev-vdW-DF2 relaxed the structures, and r²SCAN+rVV10, optB88-vdW and BEEF-vdW are single points on those. The three vdW-DFs use VASP's recommended PAW datasets at 500 eV, and r²SCAN+rVV10 harder ones at 600 eV. The single points have real-space projectors, a dipole correction and on a metal a finer mesh of k-points than the relaxations. Smearing is Gaussian, of 0.15 eV on a metal and otherwise 0.03, and energies are extrapolated to none. At each density, rigid molecules with extended chains were packed from random starts, the learned potential PET-MAD-S with D3 relaxed and varied the best of those, and DFT relaxed the lowest few. The free molecule is the lowest of up to four conformers, with its chain extended. A second search on the potential began from the lowest arrangements of the heads and their protons that it had found with ethyl tails.", "known_errors": "This kind of calculation missed our marks against measured monolayers, each of which was compared at its measured density, or else at the one with the lowest energy per molecule. For 33 layers the change of work function was off by 0.5 to 0.6 eV (69 to 87%, by the functional), mostly too negative, which is about as poor as guessing one value. Only 8 of those were measured from a clean face, and there rev-vdW-DF2 was off by 0.4 eV (56%). The tilts of 22 were off by 23° (109%), mostly too large. The thicknesses of 13 were off by 18%, and the densities of 18 by 19%, both mostly too small. The energies are unchecked. A second, harder search of 55 random layers found a packing over 0.1 eV lower for 3 of them, by up to 0.3 eV (16%). It moved their changes of work function, which depend strongly on the packing, by about 0.14 eV (12%) on average, and by up to 1.6 eV. Finer k-points moved 16 layers' energies by at most 0.02 eV (0.3% on average). The layer is a perfect crystal with at most three molecules in its cell, on a flat face. So small a cell can space the heads unevenly, which overstates a layer's crowding. A real layer has disordered chains, domains and pinholes, and may rebuild the face, as thiolates do on Cu, Ag and Au by binding adatoms. The search started from the stated form of the head, with acidic protons free to move, so another form may be lower. No barrier to forming the layer, or to its falling apart, was calculated. The energies leave out the entropy that a gas loses on binding, and any solvent, so they don't by themselves say which density forms. ", "face": {"name": "bare monoclinic HfO₂(001)", "made": "The slab was cut from the bulk crystal, with 4 trilayers, of which the lowest is held. Its back is bare and relaxed. It keeps the lattice constants of r²SCAN+rVV10, and was relaxed again in each layer's own cell.", "reference": "In some cells the clean face takes another form, which in rev-vdW-DF2 lowers its energy by 0.26 eV per nm², and changes its work function by +0.32 eV. The energies and changes of work function all count from that form, whose gain per area and vacuum level are from runs in one such cell."}, "molecule": {"formula": "C₄H₁₁N", "smiles": "NCCCC", "R": "butyl"}, "equation": "R–NH₂ → RNH₂*", "notation": "* marks what is on the face, and a negative energy is downhill from the clean face and the gas. A tilt is from the face's normal, and the thickness runs from the clean face's highest atom to each molecule's highest, both other than H, and is averaged over the cell's molecules. The change of work function is that of the vacuum level over the face, against that under the slab. It leaves out band bending.", "layers": [{"molecules_per_nm²": 3.79, "area_per_molecule_Å²": 26.4, "molecules_in_the_cell": 1, "k_points": "3×3", "energy_of_the_equation_per_molecule_eV": {"rev-vdW-DF2": -1.75, "r²SCAN+rVV10": -1.89, "optB88-vdW": -1.98, "BEEF-vdW": -1.34}, "energy_per_area_in_rev-vdW-DF2_eV_per_nm²": -6.6, "change_of_work_function_eV": {"rev-vdW-DF2": -2.83, "r²SCAN+rVV10": -2.87, "optB88-vdW": -2.84, "BEEF-vdW": -2.84}, "tilt_of_each_tail_degrees": [62], "thickness_Å": 4.0, "gauche_bonds_within_the_cell's_tails": 0, "each_molecule's_bonds_to_the_face_Å": ["N–Hf 2.35"], "packings_relaxed_with_the_potential": 205, "DFT's_other_packings_above_it_eV_per_molecule": [0.06, 0.1]}, {"molecules_per_nm²": 2.53, "area_per_molecule_Å²": 39.6, "molecules_in_the_cell": 2, "k_points": "2×3", "energy_of_the_equation_per_molecule_eV": {"rev-vdW-DF2": -1.96, "r²SCAN+rVV10": -2.09, "optB88-vdW": -2.17, "BEEF-vdW": -1.57}, "energy_per_area_in_rev-vdW-DF2_eV_per_nm²": -4.9, "change_of_work_function_eV": {"rev-vdW-DF2": -2.19, "r²SCAN+rVV10": -2.23, "optB88-vdW": -2.2, "BEEF-vdW": -2.19}, "tilt_of_each_tail_degrees": [71, 59], "thickness_Å": 3.6, "gauche_bonds_within_the_cell's_tails": 0, "each_molecule's_bonds_to_the_face_Å": ["N–Hf 2.34", "N–Hf 2.30"], "packings_relaxed_with_the_potential": 240, "DFT's_other_packings_above_it_eV_per_molecule": [0.03, 0.25], "notes_on_the_results": {"doubts": ["One of the face's O has moved by 1.7 Å under the layer, and the values include that change of the face."]}}], "between_the_densities": {"molecules_per_nm²_with_the_lowest_energy_per_molecule": {"rev-vdW-DF2": 2.53, "r²SCAN+rVV10": 2.53, "optB88-vdW": 2.53, "BEEF-vdW": 2.53}, "one_density_is_within_0.05_eV_of_the_lowest_in_every_method": true, "energy_of_each_added_molecule_eV": {"from 2.53 to 3.79 per nm²": {"rev-vdW-DF2": -1.3, "r²SCAN+rVV10": -1.5, "optB88-vdW": -1.6, "BEEF-vdW": -0.9}}, "note": "An added molecule's energy is a small difference between two layers, which magnifies their errors several times."}, "structure_of_one_layer": {"molecules_per_nm²": 3.79, "cell_Å": [[5.089, 0.0, 0.0], [0.0, 5.184, 0.0], [0.0, 0.0, 36.0]], "atoms_Å": ["O 4.04 3.69 1.00 held", "O 1.29 1.03 1.26 held", "Hf 2.81 4.95 1.89 held", "Hf 0.11 2.40 2.10 held", "O 1.55 3.67 2.67 held", "O 3.63 1.30 3.00 held", "O 3.93 3.97 3.58", "O 0.86 1.62 4.01", "Hf 2.47 2.82 4.47", "Hf 4.74 0.23 4.83", "O 1.26 4.22 5.26", "O 3.17 1.31 5.75", "O 3.60 3.85 6.18", "O 0.42 0.96 6.69", "Hf 2.06 4.96 7.10", "Hf 4.30 2.37 7.49", "O 0.87 3.53 7.85", "O 2.79 1.25 8.39", "O 3.21 3.93 8.88", "O 0.06 1.59 9.34", "Hf 1.61 2.81 9.73", "Hf 3.93 0.24 10.12", "O 0.56 4.28 10.57", "O 2.76 1.70 10.99", "N 3.31 4.36 12.12", "C 4.27 4.41 13.25", "C 4.84 5.80 13.51", "C 5.84 5.78 14.66", "C 6.50 7.13 14.92", "H 2.41 4.79 12.36", "H 3.13 3.35 11.91", "H 5.09 3.73 12.98", "H 3.80 4.03 14.17", "H 5.35 6.17 12.59", "H 4.02 6.52 13.71", "H 6.62 5.02 14.45", "H 5.33 5.44 15.58", "H 6.98 7.50 13.99", "H 5.76 7.89 15.24", "H 7.27 7.07 15.70"]}, "run_times": ["rev-vdW-DF2 relaxation of a molecule in VASP, with the learned potential PET-MAD-S choosing the steps, 2 runs (16 atoms): 189 to 276 s each on 32 vCPUs (AMD EPYC).", "single points of a molecule in VASP, in rev-vdW-DF2, optB88-vdW, BEEF-vdW (16 atoms): 224 s on 32 vCPUs (AMD EPYC).", "single points of a molecule in VASP, in r²SCAN+rVV10 (16 atoms): 197 s on 32 vCPUs (Intel Xeon).", "search over packings with the learned potential PET-MAD-S and D3, 6 runs (34 to 40 atoms): 159 to 307 s each on 16 vCPUs (AMD EPYC, Intel Xeon).", "rev-vdW-DF2 relaxation in VASP, with the learned potential PET-MAD-S choosing the steps, 5 runs (24 to 40 atoms): 193 to 356 s each on 16 vCPUs (AMD EPYC, Intel Xeon).", "single points in VASP, in rev-vdW-DF2, optB88-vdW, BEEF-vdW, 2 runs (24 to 40 atoms): 245 to 371 s each on 16 vCPUs (AMD EPYC, Intel Xeon).", "single points in VASP, in r²SCAN+rVV10, 4 runs (24 to 104 atoms): 372 to 2,071 s each on 32 vCPUs (AMD EPYC, Intel Xeon).", "single points in VASP, in rev-vdW-DF2, with spin (40 atoms): 320 s on 16 vCPUs (AMD EPYC).", "search over packings with the learned potential PET-MAD-S and D3, 7 runs (92 to 104 atoms): 427 to 643 s each on 32 vCPUs (AMD EPYC, Intel Xeon).", "rev-vdW-DF2 relaxation in VASP, with the learned potential PET-MAD-S choosing the steps, 5 runs (72 to 104 atoms): 624 to 1,123 s each on 32 vCPUs (AMD EPYC, Intel Xeon).", "single points in VASP, in rev-vdW-DF2, optB88-vdW, BEEF-vdW, 2 runs (72 to 104 atoms): 678 to 881 s each on 32 vCPUs (AMD EPYC).", "single points in VASP, in rev-vdW-DF2, with spin (104 atoms): 877 s on 32 vCPUs (AMD EPYC)."]}